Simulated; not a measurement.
{"property": "how strain changes a point defect's energies", "host": "monoclinic HfO2", "formula": "HfO2", "defect": "S on a site of O paired with an interstitial F", "symbol": "S_O–F_i", "method": "Plane-wave PAW DFT, in a supercell of 144 sites with one k-point away from Γ, Gaussian smearing of 0.01 eV and no symmetry, at 0 K and without vibrations, dispersion or spin–orbit coupling. Each charge starts from its own lowest site, structure and spin, which a search of many sites, rebonded shapes and random moves had found in r²SCAN and HSE06, without strain and with an older build. HSE06 relaxed the atoms to 0.005 eV/Å without strain, and to 0.01 at each strain of the series. DD-r²SCAN and r²SCAN each moved the atoms again, without strain. Each method has its own lattice and elastic constants, and its cutoff's middle is 510 eV in HSE06, 570 eV in DD-r²SCAN and 570 eV in r²SCAN. DD-r²SCAN is a dielectric-dependent global hybrid on r²SCAN, whose 22.0% of exact exchange is the inverse of r²SCAN's optical permittivity. Each relaxed cell was searched for lower electronic states. A strained one starts from the unstrained structure and magnetic order, so another form may come lower under strain. Dipoles come from the stress less the perfect supercell's, averaged over the defect's own symmetry. Charged formation energies have Kumagai and Oba's correction, with r²SCAN's static permittivity and its slope in the strain. Their dipoles take the band edge's own slope, in place of the program's estimated offset.", "known_error": "Against measurements, and as a share of their mean size, HSE06 missed the volumes of 12 dopants in Si, Ge, GaAs and diamond by 20% on average, the pressure shifts of 16 levels in Si, Ge, GaAs and InP by 19%, and the traceless dipoles of 6 defects in Si and diamond by 26%, with every clear sign right. Most of those levels' shifts are largely the band's own. No other host was checked, and so no oxide or nitride.", "definitions": "Strain and stress are positive in tension. The conventional cell's a lies along x and its b in the plane of x and y, and tensors are listed as xx, yy, zz, yz, xz and xy. The elastic dipole is minus the formation energy's slope in the strain, with the atoms' chemical potentials fixed. The relaxation volume is that energy's slope in the pressure, where 1 Å³ is 6.24 meV/GPa. It's the crystal's change of volume at a fixed number of sites. An atom's listed neighbours are only its nearest, and may leave out bonds that are over about a tenth longer. A charged defect's values depend on where its electrons go, and have the Fermi level tied to the valence band's top unless they name the conduction band. Where a strain splits either edge, dipoles and slopes take its mean, while the series takes the highest valence state and the lowest conduction one. Under biaxial strain the crystal is a film on the named plane with a free face, and under uniaxial stress a bar along the named direction with free sides, both by linear elasticity. The values hold only for the printed form and its copies under the host's symmetry. Any form on an unlike site or along an unlike bond wasn't strained, though it can lie close in energy and have slopes of the other sign.", "notes": ["By the search it can also take the charge +2, +3, +5 and +6, at which it wasn't strained.", "At a biaxial strain of +2% in HSE06, the charge +1 may have changed its form, as an atom moved 0.40 Å."], "host_crystal": {"space_group": "P2_1/c", "a_b_c_Å": {"HSE06": [5.127, 5.174, 5.302], "DD-r²SCAN": [5.102, 5.164, 5.274], "r²SCAN": [5.113, 5.182, 5.295]}, "β_in_HSE06_degrees": 99.6, "volume_per_atom_Å3": {"HSE06": 11.56, "DD-r²SCAN": 11.42, "r²SCAN": 11.53}, "bulk_modulus_GPa": {"HSE06": 209, "DD-r²SCAN": 202, "r²SCAN": 195}, "elastic_constants_in_HSE06_GPa": {"C11": 358, "C12": 180, "C13": 107, "C15": 45, "C22": 421, "C23": 174, "C25": -9, "C33": 305, "C35": 2, "C44": 97, "C46": -11, "C55": 101, "C66": 141}, "band_gap_eV": {"HSE06": 5.72, "DD-r²SCAN": 6.59, "r²SCAN": 4.59}, "gap_under_pressure_meV_per_GPa": {"HSE06": 0.4, "DD-r²SCAN": 7.8, "r²SCAN": 5.4}, "dipole_to_add_per_unit_charge_for_the_conduction_band_in_HSE06_eV": [0.9, 1.7, -2.1, 0.0, -2.7, 0.0]}, "states": [{"charge": 1, "net_spin_μB": 0, "structure_in_HSE06": {"point_group_within_0.1_Å": "1", "in_words": "One F has 1 Hf at 2.17 Å, 2 O at 2.37 to 2.50 Å and 2 Hf at 2.39 to 2.44 Å, and lies 0.95 Å from a site of O, which in the perfect crystal has 3 neighbours at a mean 2.08 Å. One S lies between the sites, with 1 O at 1.70 Å and 1 Hf at 2.39 Å. The host's other largest moves are O by 0.32 Å and Hf by 0.31 Å.", "nearest_atoms_Å": ["F 0.24 -0.90 -0.90", "S -0.24 0.90 0.90", "O 0.24 2.48 0.51", "Hf -1.37 -1.74 0.29", "O 0.36 -0.84 -3.26", "Hf -0.89 0.53 -2.44", "Hf 1.84 0.83 -0.28", "O 0.33 -2.88 0.64", "O -0.15 1.86 3.36"]}, "Bader_charges_and_volumes_in_HSE06": "F -0.83 e and 10.6 Å³; S -0.06 e and 15.3 Å³; the perfect host's Hf +2.77 e and 9.8 Å³; the perfect host's O -1.39 e and 12.5 Å³", "elastic_dipole_eV": {"HSE06": [15.2, 15.2, 21.9, 3.2, -0.5, -6.2], "DD-r²SCAN": [16.5, 16.8, 23.4, 3.2, -0.6, -6.6], "r²SCAN": [16.3, 15.9, 23.0, 3.1, -0.6, -6.3]}, "relaxation_volume_Å3": {"HSE06": 14.2, "DD-r²SCAN": 16.1, "r²SCAN": 16.3}, "relaxation_volume_with_the_Fermi_level_at_the_conduction_band_Å3": {"HSE06": 14.3, "DD-r²SCAN": 17.4, "r²SCAN": 17.2}, "slopes_of_the_formation_energy": {"meV_per_%_of_biaxial_strain": {"(0 0 1)": {"HSE06": -105, "DD-r²SCAN": -111, "r²SCAN": -104}}, "meV_per_%_of_strain_under_uniaxial_stress": {"[1 0 0]": {"HSE06": -68, "DD-r²SCAN": -84, "r²SCAN": -82}}}}, {"charge": -1, "net_spin_μB": 0, "structure_in_HSE06": {"point_group_within_0.1_Å": "1", "in_words": "One F lies between the sites, with 2 Hf at 2.13 to 2.25 Å, 1 O at 2.26 Å and 2 O at 2.50 to 2.51 Å. One S lies between the sites, with 2 Hf at 2.42 Å, 6 O at 2.61 to 2.86 Å, 1 F at 2.61 Å, 2 Hf at 2.71 to 2.73 Å and 1 Hf at 3.08 Å. A site of O, which in the perfect crystal has 3 neighbours at a mean 2.08 Å, is empty, with 3 Hf at 2.09 to 2.29 Å from its middle. The host's other largest moves are O by 0.50 Å, O by 0.44 Å and O by 0.44 Å.", "nearest_atoms_Å": ["F 0.11 1.06 -0.90", "S -0.25 -0.83 0.86", "Hf -0.58 -0.87 -1.82", "Hf -1.10 1.43 0.82", "O 0.77 0.27 -2.91", "Hf 2.05 -1.43 0.39", "O 0.66 2.41 1.14", "O -2.25 0.21 -0.89", "O 0.94 -3.15 0.96", "Hf -1.45 -0.87 3.31", "O -0.47 0.89 2.92", "O -2.22 -2.41 1.99", "O -1.76 -2.53 -0.70", "O -2.71 0.20 1.76", "Hf -3.24 -1.30 0.33"]}, "Bader_charges_and_volumes_in_HSE06": "F -0.82 e and 10.3 Å³; S -1.16 e and 18.6 Å³", "elastic_dipole_eV": {"HSE06": [14.8, 17.1, 7.1, 1.1, 4.2, -5.6], "DD-r²SCAN": [15.9, 16.9, 9.5, 1.2, 4.4, -6.0], "r²SCAN": [15.4, 16.9, 9.2, 1.1, 4.1, -5.7]}, "relaxation_volume_Å3": {"HSE06": 8.2, "DD-r²SCAN": 9.1, "r²SCAN": 9.3}, "relaxation_volume_with_the_Fermi_level_at_the_conduction_band_Å3": {"HSE06": 8.2, "DD-r²SCAN": 7.8, "r²SCAN": 8.4}, "slopes_of_the_formation_energy": {"meV_per_%_of_biaxial_strain": {"(0 0 1)": {"HSE06": -240, "DD-r²SCAN": -224, "r²SCAN": -222}}, "meV_per_%_of_strain_under_uniaxial_stress": {"[1 0 0]": {"HSE06": -53, "DD-r²SCAN": -61, "r²SCAN": -58}}}}], "levels": [{"transition": "(+1/-1)", "above_the_valence_band_eV": {"HSE06": 2.77, "DD-r²SCAN": 3.13, "r²SCAN": 1.93}, "growth_of_its_distance_from_the_valence_band_meV_per_GPa": {"HSE06": -19, "DD-r²SCAN": -22, "r²SCAN": -22}, "growth_of_its_distance_from_the_conduction_band_meV_per_GPa": {"HSE06": 19, "DD-r²SCAN": 30, "r²SCAN": 27}}], "agreement_of_the_methods": "Each of the defect's volumes and slopes has 3 methods. Of the 10 that aren't close to zero, they agree on every sign, and their range is a median 13% of the largest size. They agree on the order of the charges' volumes.", "series_in_HSE06": {"hydrostatic_pressure": {"volume_change_%": [-1.5, 0.0, 1.5], "pressure_GPa": [3.05, 0.0, -3.16], "band_gap_eV": [5.732, 5.718, 5.723], "charge_+1": {"change_in_formation_energy_meV": [292, 0, -269], "the_same_at_the_conduction_band_meV": [306, 0, -265], "mean_distance_from_F_to_its_2_nearest_Hf_Å": [2.277, 2.278, 2.28], "mean_distance_from_S_to_its_1_nearest_O_Å": [1.692, 1.697, 1.7]}, "charge_-1": {"change_in_formation_energy_meV": [174, 0, -150], "mean_distance_from_F_to_its_2_nearest_Hf_Å": [2.193, 2.19, 2.188], "mean_distance_from_S_to_its_2_nearest_Hf_Å": [2.409, 2.419, 2.428]}, "(+1/-1)_above_the_valence_band_eV": [2.713, 2.772, 2.832]}, "biaxial_strain_on_(0 0 1)": {"strain_%": [-2.0, -1.0, 0.0, 1.0, 2.0], "stress_GPa": [-8.91, -4.41, 0.0, 4.24, 8.28], "volume_change_per_unit_strain": 1.08, "band_gap_eV": [5.882, 5.782, 5.718, 5.67, 5.63], "rise_of_the_valence_top_beyond_its_mean_slope_meV": [-37, -8, 0, -7, -28], "charge_+1": {"change_in_formation_energy_meV": [129, 83, 0, -138, -357], "the_same_at_the_conduction_band_meV": [293, 147, 0, -186, -446], "mean_distance_from_F_to_its_2_nearest_Hf_Å": [2.262, 2.271, 2.278, 2.28, 2.268], "mean_distance_from_S_to_its_1_nearest_O_Å": [1.735, 1.717, 1.697, 1.675, 1.661]}, "charge_-1": {"change_in_formation_energy_meV": [520, 246, 0, -235, -470], "mean_distance_from_F_to_its_2_nearest_Hf_Å": [2.217, 2.207, 2.19, 2.172, 2.159], "mean_distance_from_S_to_its_2_nearest_Hf_Å": [2.402, 2.409, 2.419, 2.431, 2.445]}, "(+1/-1)_above_the_valence_band_eV": [2.968, 2.854, 2.772, 2.724, 2.716]}, "uniaxial_stress_along_[1 0 0]": {"strain_%": [-1.0, 0.0, 1.0], "stress_GPa": [-2.48, 0.0, 2.59], "volume_change_per_unit_strain": 0.49, "band_gap_eV": [5.737, 5.718, 5.7], "charge_+1": {"change_in_formation_energy_meV": [72, 0, -66], "the_same_at_the_conduction_band_meV": [91, 0, -84], "mean_distance_from_F_to_its_2_nearest_Hf_Å": [2.281, 2.278, 2.274], "mean_distance_from_S_to_its_1_nearest_O_Å": [1.691, 1.697, 1.704]}, "charge_-1": {"change_in_formation_energy_meV": [48, 0, -58], "mean_distance_from_F_to_its_2_nearest_Hf_Å": [2.218, 2.19, 2.167], "mean_distance_from_S_to_its_2_nearest_Hf_Å": [2.411, 2.419, 2.427]}, "(+1/-1)_above_the_valence_band_eV": [2.76, 2.772, 2.776]}}, "run_times": ["HSE06 relaxation and search for lower states of the perfect supercell, in the DFT code (144 atoms): 42 s on one H200.", "HSE06 relaxation and search for lower states, in the DFT code, 2 runs (145 atoms): 46 to 50 s each on one H100.", "HSE06 relaxations and searches for lower states under strain of the perfect supercell, in the DFT code, 2 runs (144 atoms): 76 to 92 s each on one H200.", "HSE06 relaxations and searches for lower states under strain of the perfect supercell, in the DFT code (144 atoms): 138 s on one H100.", "HSE06 relaxations and searches for lower states under strain, in the DFT code, 2 runs (145 atoms): 311 to 343 s each on one H100.", "DD-r²SCAN relaxation and search for lower states of the perfect supercell, in the DFT code (144 atoms): 56 s on one H200.", "DD-r²SCAN relaxation and search for lower states, in the DFT code, 2 runs (145 atoms): 64 to 67 s each on one H100.", "r²SCAN relaxation and search for lower states of the perfect supercell, in the DFT code (144 atoms): 178 s on 16 vCPUs (AMD EPYC).", "r²SCAN relaxation and search for lower states, in the DFT code, 2 runs (145 atoms): 262 to 280 s each on 16 vCPUs (Intel Xeon 6975P-C)."]}